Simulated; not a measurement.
{"series": "Local modes of Be_Ga–v_As in zinc-blende GaAs, by charge", "what_changes": "the charge", "about": "These values are gathered from the members' own records, and the series may have further members that aren't given here. A pair of members is compared in the methods that have both. The methods disagree on it if two put it in opposite orders, each by more than any stated margin, and it's otherwise too close to tell if one is within that margin. Signs are counted likewise. A percentage is null where the mean size is within the margin. Agreement between methods doesn't show that they're right.", "quantities": [{"quantity": "the harmonic wavenumber of the highest local vibrational mode of the defect's light atoms and their neighbours, in cm⁻¹", "methods_and_checks": ["Plane-wave PAW DFT in VASP, by finite displacements, in cells of 64 to 224 sites. Each method relaxes the defect itself, on one fixed lattice. A mode counts as local only outside the host's phonon bands, so a defect with none may still vibrate faster than one whose mode lies in a gap between them. Another method's value is for the mode that is highest in r²SCAN, though it may not be that method's own highest. It's r²SCAN's value times their ratio, which may be from a smaller cell or fewer k-points. A small v is a vacancy. For modes of heavier atoms, r²SCAN passed a check against 45 measured lines in semiconductors, with none in an oxide. It found no mode for one. Its harmonic values of the rest were 2.0% off on average and 9% at worst, and its changes between defects in one host were 8% off, with the right sign in 269 of the 270 that were over 3%. HSE06 was about 2% off, and PBEsol and RPBE 3 to 4% too low."], "members": [{"member": "0", "note": "In r²SCAN it lies 96% above the host's phonon bands. The light atom with the largest share is Be (93%), which is nearest to As at 2.21 Å and As at 2.21 Å.", "r²SCAN": 560.0, "HSE06": 572.0, "PBEsol": 560.0, "RPBE": 588.0}, {"member": "+2", "note": "In r²SCAN it lies 98% above the host's phonon bands. The light atom with the largest share is Be (93%), which is nearest to As at 2.21 Å and As at 2.21 Å.", "r²SCAN": 565.0, "HSE06": 578.0, "PBEsol": 562.0, "RPBE": 591.0}], "agreement": {"margin": 10.0, "all methods": {"on_each_member's_sign": {"agree": 2, "disagree": 0}, "on_each_pair's_order": {"agree": 0, "disagree": 0, "too_close_to_tell": 1}}, "HSE06 against r²SCAN": {"on_each_member's_sign": {"agree": 2, "disagree": 0}, "on_each_pair's_order": {"agree": 0, "disagree": 0, "too_close_to_tell": 1}, "mean_difference": 12.5, "mean_absolute_difference_as_percent_of_the_mean_size": 2.2, "mean_absolute_difference_in_changes_between_members_as_percent_of_their_mean_size": null}, "PBEsol against r²SCAN": {"on_each_member's_sign": {"agree": 2, "disagree": 0}, "on_each_pair's_order": {"agree": 0, "disagree": 0, "too_close_to_tell": 1}, "mean_difference": -1.5, "mean_absolute_difference_as_percent_of_the_mean_size": 0.3, "mean_absolute_difference_in_changes_between_members_as_percent_of_their_mean_size": null}, "RPBE against r²SCAN": {"on_each_member's_sign": {"agree": 2, "disagree": 0}, "on_each_pair's_order": {"agree": 0, "disagree": 0, "too_close_to_tell": 1}, "mean_difference": 27.0, "mean_absolute_difference_as_percent_of_the_mean_size": 4.8, "mean_absolute_difference_in_changes_between_members_as_percent_of_their_mean_size": null}}}]}